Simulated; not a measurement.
{"film": "amorphous In–La oxide (In:La = 5:1)", "atoms_in_a_cell": {"In": 50, "La": 10, "O": 90}, "method": "Plane-wave PAW calculations in our DFT code, on periodic amorphous cells of 52 to 72 metal atoms, which a learned potential quenched and r²SCAN relaxed. The other methods are single points there, and the nuclei are at rest. DD-PBE0 has 1/ε∞ of exact exchange, and HISS is a double range-separated hybrid. DD-RSH-CAM has Thomas and Fermi's range here, counting any filled outer d shells, which isn't fitted to ε(q) as the published method's is. In the gaps that share is 0.245 and that range 1.25 Å⁻¹, while for ε∞ DD-PBE0's share is 1.11 over r²SCAN's ε∞ of the cell. The structures are from the one k-point (¼, ¼, ¼), and the levels and masses from a 2×2×2 mesh that includes Γ. Permittivities are by perturbation theory, with the field on a shifted 2×2×2 mesh in r²SCAN, and at that one k-point in DD-PBE0, which lowered a hybrid's ε∞ by 1% in a cell of InGaZnO₄. The middle of the smooth cutoff is at 540 eV, or 510 in the hybrids and 570 in TASK, and the ageing's trials were at 330.", "film's_making": "The film is modelled by 6 cubic and periodic cells of 150 atoms, with no surface and no hydrogen of their own. They're fully oxidised (In at +3, La at +3), so no cation dopes them, and they have no carriers. A learned potential cooled each from a melt, at 30 K/ps from 1,900 to 700 K, at no pressure. Its cations began mixed at random, and cells so small can't show whether they would separate. r²SCAN relaxed the cells to zero pressure, though a cube keeps a shear stress, mostly of 1 to 2 GPa, and aged them: it put a vacancy (neutral, and +2) or a proton at each O, or a hydride beside each metal atom, relaxed, undid that and relaxed again, and kept forms that were over 0.04 eV lower with no O–O or metal–metal bond. A wider search can still find lower ones. A sputtered or ALD film isn't made so, and its structure may differ.", "definitions": "The gap is from the highest filled level to the lowest empty one. The former is a localised tail state, so it isn't a Tauc gap. An edge's zero is the electrostatic potential within 0.5 Å of the O nuclei, less the free atom's, as a mean. It depends on the PAW datasets, so only changes between films in one method mean anything. Those aren't band offsets, since the zero moves with O's neighbours, as a core level does. The mass is the mean of three at the conduction band's minimum, with no carriers. The ions' part is harmonic and at fixed strain, and one soft mode can raise it greatly, so a film's is its cells' median. A metal atom is bonded to each O within 2.65 Å for In and 3.2 Å for La. The number of atoms that a state is spread over is the inverse of the sum of their shares' squares. Bragg strength is the mean of the three largest |⟨exp(ik·r)⟩|², and crystal-like atoms are counted by Steinhardt's q₆, each for the more ordered of the cations and the anions. A cell that passed 0.35 or 25% was dropped.", "known_errors": "The following tests are of the same methods in amorphous In–Ga–Zn oxides, and not in this film. In one cell of InGaZnO₄, Γ alone gave gaps within 0.05 eV (1.1%) of this mesh's in r²SCAN, TASK, HSE06, PBE0, DD-RSH-CAM and G₀W₀, and finer meshes raised r²SCAN's ε∞ by 0.4%. G₀W₀'s gap there, at Γ, was 21% wider from HSE06 than from r²SCAN. Before any ageing, eight cells of InGaZnO₄ that were three times as large had mean gaps at Γ 11 ± 4% narrower in r²SCAN and 7 ± 2% in HSE06 than eight of 168 atoms (with standard errors). So the gap isn't converged in size, probably since a larger cell holds a deeper tail state. In r²SCAN those cells were 1.3 ± 0.8% denser, and their mean bonds 0.1 to 0.2% longer. For ten cells drawn at random across the films, r²SCAN in VASP (at 600 eV, with its own PAW datasets) gave gaps at Γ 1.2 to 2.7% narrower than our DFT code's, and pressures of 0.8 to 1.1 GPa, which our DFT code's stiffnesses turn into 0.8 to 1.2% more volume. With harder datasets, at 750 eV and Γ alone, one of them had −0.6 GPa.", "lab_check": "Measured amorphous oxides with Sn, Si or Mg were compared with the nearest of our films, or with a mean of two. Films with W, Al, Hf or any other added cation weren't checked, nor were any masses, edges or permittivities. Four densities, of In–Si and In–Sn oxides, were 7.2% off in r²SCAN (root mean square), and their changes by 60% of the measured ones, which misses our bars of 5 and 50%. In–Si's three were 5 to 9% too high and In–Sn's 4% too low, but they were measured in different ways. With no bar set, ours were 16 and 21% denser than an ALD Sn–Zn oxide and SnO₂ from solution. The peaks of nine In–O, Sn–O and Zn–O bond lengths were 0.8% off (root mean square), within our bar of 2%. Against six measured gaps of oxides with Sn or Mg, HSE06's were 17 to 45% too narrow (31% on average), which misses our bar of 15%, r²SCAN's 63% and TASK's 36%, while DD-RSH-CAM's were on average 18% too wide. HISS's and DD-PBE0's were 12 and 15% off, either way (root mean squares). No method gave the changes from film to film better than guessing none, though the papers' ways of reading a gap differ by about as much as their films do. A measured gap is an extrapolated onset, which leaves out the tail states that set these.", "cell": 1, "structure_in_r²SCAN": {"cube's_side_Å": 12.7998, "positions_Å": ["In 1.880 7.644 9.514", "In 1.044 11.950 0.853", "In 5.263 8.702 8.161", "In 5.282 6.079 10.137", "In 12.028 4.699 11.054", "In 0.049 11.097 4.451", "In 12.718 8.458 2.176", "In 9.678 1.367 3.812", "In 0.037 5.321 7.404", "In 11.699 8.408 5.587", "In 7.464 5.995 12.664", "In 3.001 12.726 11.012", "In 11.617 7.538 9.210", "In 10.382 7.787 12.619", "In 1.549 6.658 0.284", "In 5.849 9.151 4.721", "In 8.668 7.931 6.877", "In 3.195 12.031 4.454", "In 3.376 9.840 2.279", "In 11.671 1.281 6.287", "In 9.960 10.495 2.309", "In 6.773 11.281 7.243", "In 9.108 12.786 9.214", "In 8.009 1.444 6.581", "In 12.710 0.858 10.302", "In 10.650 2.837 8.971", "In 0.695 9.628 11.626", "In 6.003 5.895 4.360", "In 6.261 12.387 11.137", "In 9.063 5.953 9.676", "In 1.881 3.296 5.894", "In 8.108 0.552 0.864", "In 2.639 9.716 6.631", "In 4.628 0.490 1.731", "In 11.133 4.894 1.433", "In 10.369 11.562 11.858", "In 3.698 5.945 7.173", "In 6.562 4.872 7.633", "In 5.182 2.614 12.484", "In 9.619 11.072 5.538", "In 0.213 5.337 3.717", "In 2.163 0.558 7.676", "In 11.142 1.457 0.623", "In 4.781 6.826 1.390", "In 3.185 4.084 2.808", "In 6.888 12.236 3.901", "In 6.526 10.050 1.321", "In 7.883 3.130 10.690", "In 0.787 1.721 3.356", "In 2.507 7.502 4.170", "La 4.263 9.543 11.352", "La 1.616 2.955 0.233", "La 11.969 10.934 8.117", "La 2.445 3.940 9.742", "La 5.123 2.411 5.116", "La 8.063 9.404 10.331", "La 7.415 3.714 2.280", "La 9.910 4.774 5.667", "La 8.892 7.221 3.141", "La 5.197 1.765 8.582", "O 2.897 7.629 6.230", "O 12.694 4.321 5.554", "O 0.176 9.082 9.621", "O 11.682 1.592 4.151", "O 10.959 0.854 11.442", "O 11.170 0.857 8.488", "O 4.890 0.317 3.867", "O 9.418 2.074 1.789", "O 2.708 2.468 4.197", "O 6.791 6.267 1.910", "O 3.596 2.383 1.452", "O 6.480 10.425 12.054", "O 11.700 3.466 0.098", "O 7.385 10.712 5.244", "O 10.833 5.021 3.443", "O 0.923 3.625 2.467", "O 4.514 11.626 10.132", "O 2.874 11.816 6.528", "O 10.943 4.555 7.897", "O 7.335 9.287 7.869", "O 8.426 5.823 7.427", "O 8.126 9.399 2.409", "O 5.058 4.918 5.942", "O 6.688 2.964 6.912", "O 4.811 4.094 8.851", "O 1.371 0.881 11.854", "O 9.467 6.037 0.915", "O 6.736 12.110 1.792", "O 0.475 9.899 6.212", "O 5.532 6.684 7.959", "O 12.660 2.997 9.939", "O 3.159 9.109 8.678", "O 0.890 12.286 9.069", "O 5.791 8.295 10.136", "O 1.264 12.752 4.310", "O 8.802 12.349 7.074", "O 0.190 0.979 1.469", "O 12.225 7.277 7.232", "O 4.623 0.399 12.415", "O 5.288 4.108 3.271", "O 9.810 4.063 10.505", "O 8.307 0.043 11.668", "O 9.583 7.843 8.921", "O 10.037 12.239 1.079", "O 9.807 2.270 5.902", "O 4.727 8.907 0.900", "O 3.563 3.427 11.604", "O 12.780 6.182 1.712", "O 10.186 11.113 9.768", "O 7.180 4.989 9.835", "O 4.646 7.406 3.590", "O 0.225 10.589 2.342", "O 2.979 11.913 2.060", "O 2.996 1.416 9.434", "O 9.173 12.124 3.714", "O 7.974 4.985 4.201", "O 1.141 4.971 11.864", "O 6.245 1.843 10.762", "O 2.334 10.913 12.201", "O 0.255 7.556 4.146", "O 10.626 8.486 1.887", "O 7.248 3.893 12.596", "O 2.726 9.898 4.343", "O 10.223 9.528 6.817", "O 3.538 2.088 6.806", "O 0.718 1.868 6.911", "O 3.136 5.572 1.269", "O 6.105 0.394 6.700", "O 5.320 10.380 3.170", "O 3.301 6.181 9.397", "O 2.302 5.388 4.263", "O 5.435 6.326 12.194", "O 12.424 11.302 12.158", "O 9.954 7.181 5.274", "O 2.264 8.055 11.563", "O 8.607 2.012 8.934", "O 2.049 4.690 7.394", "O 0.416 6.027 9.401", "O 7.219 11.787 9.304", "O 6.380 1.831 1.283", "O 9.595 9.655 12.180", "O 11.545 12.045 5.978", "O 10.990 6.506 10.972", "O 8.426 7.238 11.380", "O 7.559 1.529 4.282", "O 7.153 7.609 5.082", "O 10.982 10.005 4.163", "O 2.106 8.162 2.039", "O 12.594 8.163 12.790", "O 4.951 9.902 6.488"], "greatest_shear_stress_from_being_held_cubic_GPa": 1.2}, "network_in_r²SCAN": {"percent_of_atoms_by_their_number_of_bonds": {"In": {"4": 2, "5": 50, "6": 48}, "La": {"6": 10, "7": 40, "8": 50}, "O": {"3": 19, "4": 77, "5": 4}}, "bonds'_quartiles_Å": {"In–O": [2.107, 2.163, 2.23], "La–O": [2.428, 2.506, 2.635]}, "percent_of_linked_polyhedra_that_share": {"a corner": 64, "an edge": 34, "a face": 3}, "radius_of_a_cell's_widest_void_to_the_nuclei_Å": 2.3, "Bragg_strength": 0.2, "percent_of_crystal-like_atoms": 2, "mean_Bader_charges_e": {"In": 1.91, "La": 2.17, "O": -1.3}}, "edge_states_in_HSE06": {"highest_filled": {"atoms_that_it_is_spread_over": 6, "percent_on": {"In": 3, "La": 3, "O": 94}}, "lowest_empty": {"atoms_that_it_is_spread_over": 129, "percent_on": {"In": 41, "La": 3, "O": 57}}}, "warnings_on_these_values": ["DD-PBE0's ε∞: coarse_field_mesh"], "values": {"gap, in eV": {"r²SCAN": 1.59, "TASK": 2.45, "HSE06": 2.47, "HISS": 3.3, "DD-PBE0": 3.13, "DD-RSH-CAM": 3.78}, "valence edge against a reference at the O atoms, in eV": {"r²SCAN": -10.64, "TASK": -11.19, "HSE06": -11.31, "HISS": -12.32, "DD-PBE0": -11.68, "DD-RSH-CAM": -12.39}, "conduction edge against a reference at the O atoms, in eV": {"r²SCAN": -9.05, "TASK": -8.74, "HSE06": -8.83, "HISS": -9.02, "DD-PBE0": -8.56, "DD-RSH-CAM": -8.61}, "electron's effective mass, in m₀": {"r²SCAN": 0.268, "TASK": 0.319, "HSE06": 0.278}, "optical permittivity ε∞": {"r²SCAN": 4.47, "DD-PBE0": 4.07}, "ions' part of the static permittivity": {"r²SCAN": 12.7}, "density, in g/cm³": {"r²SCAN": 6.79}, "mean In–O bond, in Å": {"r²SCAN": 2.182}, "mean La–O bond, in Å": {"r²SCAN": 2.552}, "mean number of bonds of In": {"r²SCAN": 5.46}, "mean number of bonds of La": {"r²SCAN": 7.4}, "mean number of bonds of O": {"r²SCAN": 3.86}}, "ageing_in_r²SCAN": {"trials": 519, "distinct_lower_forms_found,_summed_over_their_rounds": 3, "lower_forms_taken": 2, "each_cell's_fall_in_energy_eV": [0.15], "like_trials_afterwards_at_random_sites": 24, "falls_of_over_0.04_eV_in_those": []}, "note_on_the_runs": "A run of the ageing, or of its test, holds up to about 50 relaxations, of which only the longest gives the steps and atoms below. A figure in a warning there is one run's.", "run_times": ["anneals by molecular dynamics, and relaxations with a learned potential, and not DFT, 3 runs (150 atoms): 43 to 339 s each on one shared H100.", "r²SCAN relaxation of the atoms and the volume, in our DFT code, 2 runs (150 atoms): 61 to 89 s each on 16 vCPUs (AMD EPYC).", "rough r²SCAN relaxations that age the cell, in our DFT code, 173 runs (149 to 151 atoms): 202 to 1,651 s each on 8 vCPUs (AMD EPYC, Intel Xeon).", "r²SCAN relaxations of the ageing's lower forms, in our DFT code (150 atoms): 76 s on 16 vCPUs (AMD EPYC).", "permittivities by perturbation theory, in r²SCAN and then DD-PBE0, in our DFT code (150 atoms): 74 s on one H100.", "single points in r²SCAN, TASK, HSE06, HISS, DD-PBE0, DD-RSH-CAM, with the search for lower states, in our DFT code (150 atoms): 6,881 s on 32 vCPUs (Intel Xeon).", "effective masses by perturbation theory, in r²SCAN, TASK and HSE06, in our DFT code (150 atoms): 695 s on 32 vCPUs (Intel Xeon).", "r²SCAN relaxations that test the cell's ageing, in our DFT code (149 atoms): 2,236 s on 16 vCPUs (AMD EPYC)."]}